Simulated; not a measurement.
{"series": "The dislocations of InAs, each in its lowest form found", "what_changes": "the dislocation", "about": "These values are gathered from the members' own records, and the series may have further members that aren't given here. A pair of members is compared in the methods that have both. The methods disagree on it if two put it in opposite orders, each by more than any stated margin, and it's otherwise too close to tell if one is within that margin. Signs are counted likewise. A percentage is null where the mean size is within the margin. Agreement between methods doesn't show that they're right.", "quantities": [{"quantity": "the excess energy in that array, in eV for each Å of line", "methods_and_checks": ["Plane-wave PAW DFT, on periodic arrays of dislocations 1 to 4 nm apart. r²SCAN relaxed the structures, and the other methods are single points. This kind of calculation missed its check against measurements. Only 4 of 11 HSE06 level depths were within a factor of 1.5 (median error 61%), and those of partials in CdTe, ZnSe and GaN, which charge each other in these cells, were 680–850% too deep. r²SCAN matched 9 of 11 imaged forms, no better than guessing, missing AlN's edge and GaN's mixed core. Two spacings in CdTe were 1% and 11% too wide. Energies and bond lengths are unchecked."], "members": [{"member": "30° Shockley partial", "note": "In r²SCAN this cell has little or no gap, so its energy and structure may depend on the few k-points along the line, and a hybrid's gap or moments there can be false.", "r²SCAN": 0.31, "HSE06": 0.313, "LAK": 0.335}, {"member": "90° Shockley partial", "note": "In r²SCAN and LAK a filled level lies above the crystal's conduction edge. Only the small cell keeps those electrons there, and a lone core would probably give them up.", "r²SCAN": 0.437, "HSE06": 0.446, "LAK": 0.468}, {"member": "perfect screw dislocation", "note": "In r²SCAN a filled level lies above the crystal's conduction edge. Only the small cell keeps those electrons there, and a lone core would probably give them up. A core is split or spread over 9 Å, so its parts lie nearer to the other dislocation than its middle does, and its energy depends on this cell more than a compact one's. The lowest form here is split into two 30° partials, side by side. ", "r²SCAN": 0.589, "HSE06": 0.599, "LAK": 0.635}, {"member": "Frank partial of interstitial type", "note": "In r²SCAN this cell has little or no gap, so its energy and structure may depend on the few k-points along the line, and a hybrid's gap or moments there can be false.", "r²SCAN": 0.78, "HSE06": 0.8, "LAK": 0.833}, {"member": "Frank partial of vacancy type", "note": "In r²SCAN this cell has little or no gap, so its energy and structure may depend on the few k-points along the line, and a hybrid's gap or moments there can be false. A core is split or spread over 14 Å, so its parts lie nearer to the other dislocation than its middle does, and its energy depends on this cell more than a compact one's.", "r²SCAN": 0.699, "HSE06": 0.705, "LAK": 0.748}, {"member": "perfect 60° dislocation", "note": "In r²SCAN this cell has little or no gap, so its energy and structure may depend on the few k-points along the line, and a hybrid's gap or moments there can be false.", "r²SCAN": 0.726, "HSE06": 0.747, "LAK": 0.768}, {"member": "Lomer edge dislocation", "note": "In r²SCAN this cell has little or no gap, so its energy and structure may depend on the few k-points along the line, and a hybrid's gap or moments there can be false. The DFT code warned of gap_may_close in HSE06. So whatever happens over about 5 Å from a core may owe more to the cell than to a lone dislocation.", "r²SCAN": 0.839, "HSE06": 0.857, "LAK": 0.874}], "agreement": {"margin": 0.005, "all methods": {"on_each_member's_sign": {"agree": 7, "disagree": 0}, "on_each_pair's_order": {"agree": 21, "disagree": 0}}, "HSE06 against r²SCAN": {"on_each_member's_sign": {"agree": 7, "disagree": 0}, "on_each_pair's_order": {"agree": 21, "disagree": 0}, "mean_difference": 0.0124, "mean_absolute_difference_as_percent_of_the_mean_size": 2.0, "mean_absolute_difference_in_changes_between_members_as_percent_of_their_mean_size": 3.8}, "LAK against r²SCAN": {"on_each_member's_sign": {"agree": 7, "disagree": 0}, "on_each_pair's_order": {"agree": 21, "disagree": 0}, "mean_difference": 0.0401, "mean_absolute_difference_as_percent_of_the_mean_size": 6.4, "mean_absolute_difference_in_changes_between_members_as_percent_of_their_mean_size": 5.4}}}, {"quantity": "how far the array's Kohn–Sham gap lies below the crystal's, in eV", "methods_and_checks": ["Plane-wave PAW DFT, on periodic arrays of dislocations 1 to 4 nm apart. r²SCAN relaxed the structures, and the other methods are single points. This kind of calculation missed its check against measurements. Only 4 of 11 HSE06 level depths were within a factor of 1.5 (median error 61%), and those of partials in CdTe, ZnSe and GaN, which charge each other in these cells, were 680–850% too deep. r²SCAN matched 9 of 11 imaged forms, no better than guessing, missing AlN's edge and GaN's mixed core. Two spacings in CdTe were 1% and 11% too wide. Energies and bond lengths are unchecked."], "members": [{"member": "30° Shockley partial", "note": "In r²SCAN this cell has little or no gap, so its energy and structure may depend on the few k-points along the line, and a hybrid's gap or moments there can be false.", "r²SCAN": 0.08, "HSE06": 0.21, "LAK": 0.24}, {"member": "90° Shockley partial", "note": "In r²SCAN and LAK a filled level lies above the crystal's conduction edge. Only the small cell keeps those electrons there, and a lone core would probably give them up.", "r²SCAN": -0.07, "HSE06": 0.06, "LAK": 0.07}, {"member": "perfect screw dislocation", "note": "In r²SCAN a filled level lies above the crystal's conduction edge. Only the small cell keeps those electrons there, and a lone core would probably give them up. A core is split or spread over 9 Å, so its parts lie nearer to the other dislocation than its middle does, and its energy depends on this cell more than a compact one's. The lowest form here is split into two 30° partials, side by side. ", "r²SCAN": -0.05, "HSE06": 0.06, "LAK": 0.1}, {"member": "Frank partial of interstitial type", "note": "In r²SCAN this cell has little or no gap, so its energy and structure may depend on the few k-points along the line, and a hybrid's gap or moments there can be false.", "r²SCAN": 0.08, "HSE06": 0.36, "LAK": 0.26}, {"member": "Frank partial of vacancy type", "note": "In r²SCAN this cell has little or no gap, so its energy and structure may depend on the few k-points along the line, and a hybrid's gap or moments there can be false. A core is split or spread over 14 Å, so its parts lie nearer to the other dislocation than its middle does, and its energy depends on this cell more than a compact one's.", "r²SCAN": 0.08, "HSE06": 0.22, "LAK": 0.26}, {"member": "perfect 60° dislocation", "note": "In r²SCAN this cell has little or no gap, so its energy and structure may depend on the few k-points along the line, and a hybrid's gap or moments there can be false.", "r²SCAN": 0.04, "HSE06": 0.14, "LAK": 0.12}, {"member": "Lomer edge dislocation", "note": "In r²SCAN this cell has little or no gap, so its energy and structure may depend on the few k-points along the line, and a hybrid's gap or moments there can be false. The DFT code warned of gap_may_close in HSE06. So whatever happens over about 5 Å from a core may owe more to the cell than to a lone dislocation.", "r²SCAN": 0.04, "HSE06": 0.28, "LAK": 0.26}], "agreement": {"margin": 0.03, "all methods": {"on_each_member's_sign": {"agree": 5, "disagree": 2}, "on_each_pair's_order": {"agree": 12, "disagree": 2, "too_close_to_tell": 7}}, "HSE06 against r²SCAN": {"on_each_member's_sign": {"agree": 5, "disagree": 2}, "on_each_pair's_order": {"agree": 14, "disagree": 2, "too_close_to_tell": 5}, "mean_difference": 0.161, "mean_absolute_difference_as_percent_of_the_mean_size": 256.8, "mean_absolute_difference_in_changes_between_members_as_percent_of_their_mean_size": 108.0}, "LAK against r²SCAN": {"on_each_member's_sign": {"agree": 5, "disagree": 2}, "on_each_pair's_order": {"agree": 12, "disagree": 0, "too_close_to_tell": 9}, "mean_difference": 0.159, "mean_absolute_difference_as_percent_of_the_mean_size": 252.3, "mean_absolute_difference_in_changes_between_members_as_percent_of_their_mean_size": 70.7}}}]}